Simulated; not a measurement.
{"series": "Local modes of Al_Hf–Si_Hf(-1) across hosts", "what_changes": "the host", "about": "These values are gathered from the members' own records, and the series may have further members that aren't given here. A pair of members is compared in the methods that have both. The methods disagree on it if two put it in opposite orders, each by more than any stated margin, and it's otherwise too close to tell if one is within that margin. Signs are counted likewise. A percentage is null where the mean size is within the margin. Agreement between methods doesn't show that they're right.", "quantities": [{"quantity": "the harmonic wavenumber of the highest local vibrational mode of the defect's light atoms and their neighbours, in cm⁻¹", "methods_and_checks": ["Plane-wave PAW DFT in VASP, by finite displacements, in cells of 64 to 224 sites. Each method relaxes the defect itself, on one fixed lattice. A mode counts as local only outside the host's phonon bands, so a defect with none may still vibrate faster than one whose mode lies in a gap between them. Another method's value is for the mode that is highest in r²SCAN, though it may not be that method's own highest. It's r²SCAN's value times their ratio, which may be from a smaller cell or fewer k-points. A small v is a vacancy. For modes of heavier atoms, r²SCAN passed a check against 45 measured lines in semiconductors, with none in an oxide. It found no mode for one. Its harmonic values of the rest were 2.0% off on average and 9% at worst, and its changes between defects in one host were 8% off, with the right sign in 269 of the 270 that were over 3%. HSE06 was about 2% off, and PBEsol and RPBE 3 to 4% too low."], "members": [{"member": "Hf₀.₅Zr₀.₅O₂ in hafnia's polar orthorhombic form, with Hf and Zr in alternate (001) planes", "note": "In r²SCAN it lies 16% above the host's phonon bands. The light atom with the largest share is Si (36%), which is nearest to O at 1.64 Å and O at 1.65 Å.", "r²SCAN": 913.0, "HSE06": 921.0, "PBEsol": 883.0, "RPBE": 888.0}, {"member": "monoclinic HfO₂", "note": "In r²SCAN it lies 9% above the host's phonon bands. The light atom with the largest share is Si (34%), which is nearest to O at 1.65 Å and O at 1.66 Å.", "r²SCAN": 895.0, "HSE06": 907.0, "PBEsol": 866.0, "RPBE": 867.0}, {"member": "polar orthorhombic HfO₂", "note": "In r²SCAN it lies 16% above the host's phonon bands. The light atom with the largest share is Si (36%), which is nearest to O at 1.64 Å and O at 1.66 Å.", "r²SCAN": 912.0, "HSE06": 923.0, "PBEsol": 883.0, "RPBE": 887.0}], "agreement": {"margin": 10.0, "all methods": {"on_each_member's_sign": {"agree": 3, "disagree": 0}, "on_each_pair's_order": {"agree": 2, "disagree": 0, "too_close_to_tell": 1}}, "HSE06 against r²SCAN": {"on_each_member's_sign": {"agree": 3, "disagree": 0}, "on_each_pair's_order": {"agree": 2, "disagree": 0, "too_close_to_tell": 1}, "mean_difference": 10.3, "mean_absolute_difference_as_percent_of_the_mean_size": 1.1, "mean_absolute_difference_in_changes_between_members_as_percent_of_their_mean_size": 22.2}, "PBEsol against r²SCAN": {"on_each_member's_sign": {"agree": 3, "disagree": 0}, "on_each_pair's_order": {"agree": 2, "disagree": 0, "too_close_to_tell": 1}, "mean_difference": -29.3, "mean_absolute_difference_as_percent_of_the_mean_size": 3.2, "mean_absolute_difference_in_changes_between_members_as_percent_of_their_mean_size": 5.6}, "RPBE against r²SCAN": {"on_each_member's_sign": {"agree": 3, "disagree": 0}, "on_each_pair's_order": {"agree": 2, "disagree": 0, "too_close_to_tell": 1}, "mean_difference": -26.0, "mean_absolute_difference_as_percent_of_the_mean_size": 2.9, "mean_absolute_difference_in_changes_between_members_as_percent_of_their_mean_size": 16.7}}}]}